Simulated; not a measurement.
{"material": "amorphous Ga₁₅As₅Te₆₉.₆Se₁₀.₄", "family": "chalcogenide glasses", "design": {"Ge": 0, "As": 5, "Sb": 0, "Si": 0, "Ga": 15, "chalcogens": {"Te": 87, "Se": 13}}, "nominal_atomic_percent": {"Ga": 15, "As": 5, "Te": 69.6, "Se": 10.4}, "method": "One small cell of this glass, which a learned potential quenched from the melt. r²SCAN-D3 in the DFT code relaxed the atoms without spin, in a cell whose volume the potential had set, and HSE06 was run on the result. A gap lies between a cell's highest filled and lowest empty levels at Γ. The gap without tail states leaves about four orbitals per hundred atoms out of each band. The formation energy is from the elements' crystals, with no correction. The quench is many orders of magnitude faster than any real melt's, and the glass has no hydrogen or pores, so a deposited film may be denser or lighter. This composition may crystallise or unmix when it is really melted. In tests r²SCAN-D3 lowered the potential's resting cells by 20 to 75 meV/atom, so the potential's structures are approximate.", "check_against_measurements": "None of these values has been checked against measurements.", "atoms_in_the_cell": {"As": 4, "Ga": 12, "Se": 8, "Te": 55}, "shows_crystalline_order": false, "formation_energy_ev_per_atom": -0.079, "r2scan_gap_ev": 0.151, "r2scan_gap_without_tail_states_ev": 0.945, "hse06_gap_ev": 0.264, "hse06_gap_without_tail_states_ev": 1.288, "relaxation": {"converged": true, "steps": 31, "energy_change_ev": -2.694, "largest_force_left_ev_per_angstrom": 0.049}, "structure_from_the_learned_potential": {"cubic_cell_side_angstrom": 13.934, "positions_angstrom": {"As": [[5.705, 8.86, 0.836], [8.901, 13.534, 9.358], [6.976, 3.377, 11.207], [8.437, 2.397, 3.53]], "Ga": [[4.105, 10.279, 7.637], [4.757, 5.478, 2.138], [13.602, 11.086, 4.508], [11.767, 5.799, 6.596], [2.942, 2.565, 3.49], [5.611, 11.119, 11.08], [4.956, 4.298, 6.068], [9.753, 2.45, 13.606], [9.974, 9.013, 5.901], [8.432, 4.384, 7.897], [7.249, 10.184, 8.051], [6.14, 8.906, 4.754]], "Se": [[7.715, 8.303, 6.578], [5.488, 9.253, 9.453], [1.059, 7.405, 2.874], [11.371, 7.989, 7.509], [3.453, 4.886, 4.157], [8.817, 4.962, 11.373], [7.24, 2.564, 8.947], [8.012, 1.497, 12.24]], "Te": [[4.512, 6.269, 12.106], [4.131, 0.791, 11.989], [9.961, 11.763, 5.709], [0.558, 2.741, 7.043], [9.443, 10.929, 9.217], [10.955, 3.817, 8.076], [6.725, 7.228, 2.764], [12.962, 7.503, 1.152], [8.879, 0.381, 6.854], [3.565, 10.421, 12.549], [6.719, 11.352, 4.088], [1.17, 4.832, 10.877], [8.497, 0.027, 2.247], [5.814, 3.386, 0.998], [0.053, 10.012, 8.059], [10.417, 8.415, 3.432], [4.231, 5.758, 8.097], [5.172, 13.359, 9.754], [8.621, 4.137, 1.458], [5.917, 12.115, 6.804], [0.118, 1.478, 1.044], [0.393, 12.913, 12.623], [3.213, 10.587, 2.635], [4.482, 1.795, 6.709], [7.504, 10.802, 1.013], [10.909, 2.578, 4.319], [12.575, 12.277, 6.677], [10.845, 0.342, 0.852], [11.778, 3.723, 12.518], [4.896, 0.952, 4.148], [11.397, 7.957, 11.231], [2.162, 11.688, 8.604], [3.033, 6.621, 0.497], [8.195, 6.495, 9.425], [0.206, 8.548, 5.049], [3.77, 12.381, 0.523], [3.251, 3.59, 9.501], [10.898, 5.42, 4.134], [10.241, 7.699, 13.689], [1.521, 1.003, 11.026], [0.555, 1.852, 4.428], [0.107, 8.71, 11.741], [1.819, 12.495, 4.043], [11.321, 0.54, 9.989], [12.239, 12.086, 10.99], [7.445, 4.777, 5.479], [3.755, 8.582, 5.711], [13.313, 10.301, 0.651], [6.915, 7.42, 12.906], [7.992, 11.246, 12.177], [1.166, 7.323, 9.547], [11.579, 11.129, 2.738], [2.828, 2.39, 0.871], [0.456, 5.426, 6.434], [13.105, 4.139, 0.931]]}}, "structure_relaxed_by_dft": {"cubic_cell_side_angstrom": 13.934, "positions_angstrom": {"As": [[5.744, 8.787, 0.925], [8.869, 13.534, 9.194], [6.895, 3.045, 11.051], [8.576, 2.475, 3.35]], "Ga": [[3.892, 10.254, 7.79], [4.957, 5.325, 2.161], [13.699, 11.078, 4.802], [11.813, 5.735, 6.526], [2.887, 2.623, 3.451], [5.589, 11.108, 11.224], [5.116, 4.245, 6.07], [9.775, 2.095, 13.207], [9.883, 9.011, 5.898], [8.531, 4.373, 7.841], [7.06, 10.189, 8.076], [6.032, 8.691, 4.907]], "Se": [[7.658, 8.266, 6.684], [5.382, 9.272, 9.584], [1.492, 8.078, 3.274], [11.385, 8.01, 7.432], [3.632, 4.86, 4.168], [8.445, 4.859, 11.515], [7.359, 2.429, 8.722], [7.845, 1.144, 12.185]], "Te": [[4.57, 6.272, 12.181], [3.9, 0.786, 12.1], [9.436, 11.62, 5.219], [0.825, 2.863, 7.168], [9.218, 10.884, 9.367], [11.036, 3.815, 8.061], [6.806, 7.156, 2.883], [13.675, 7.764, 1.436], [8.817, 0.075, 6.608], [3.674, 10.548, 12.891], [6.492, 11.235, 4.029], [0.994, 4.672, 10.445], [8.543, 0.096, 2.212], [5.978, 3.323, 0.772], [13.631, 10.657, 8.508], [10.422, 8.587, 3.329], [4.248, 5.734, 8.088], [5.061, 13.354, 9.935], [8.716, 3.94, 1.084], [5.635, 12.045, 6.862], [13.786, 1.807, 1.272], [13.887, 13.831, 13.128], [3.63, 10.843, 2.781], [4.774, 1.708, 6.599], [7.647, 10.595, 1.204], [11.103, 2.621, 3.988], [12.777, 12.626, 6.729], [10.788, 0.076, 0.613], [11.648, 3.402, 11.908], [4.898, 1.06, 3.95], [11.5, 7.613, 11.107], [2.225, 11.793, 9.07], [3.246, 6.618, 0.601], [7.91, 6.346, 9.517], [13.882, 8.509, 5.323], [3.78, 12.735, 0.638], [3.674, 3.76, 9.88], [11.233, 5.413, 3.938], [10.77, 7.137, 13.666], [1.286, 1.235, 11.148], [0.577, 1.967, 4.54], [0.082, 8.786, 11.382], [1.948, 12.423, 4.293], [11.421, 0.218, 9.822], [12.461, 11.843, 10.879], [7.57, 4.825, 5.45], [3.674, 8.42, 5.948], [13.339, 10.348, 0.667], [6.953, 7.541, 12.889], [8.046, 11.097, 12.184], [0.891, 6.987, 9.039], [11.709, 11.113, 2.881], [2.487, 2.749, 0.865], [0.571, 5.513, 6.418], [12.119, 4.62, 0.384]]}}, "run_times": ["a learned potential's quench at 0.5 K/ps in LAMMPS, 4 melts to a run, 4 runs (399 to 401 atoms): 3,915 to 6,081 s each on 4 vCPUs (AMD EPYC, Intel Xeon).", "a learned potential's quench of 6 small cells in LAMMPS (79 atoms): 192 s on 4 vCPUs (AMD EPYC).", "r²SCAN-D3 relaxation, 6 runs (79 to 82 atoms): 337 to 1,228 s each on 16 vCPUs (AMD EPYC, Intel Xeon).", "r²SCAN-D3 single point, 6 runs (79 to 82 atoms): 12 to 33 s each on 16 vCPUs (AMD EPYC, Intel Xeon).", "HSE06 single point, 6 runs (79 to 82 atoms): 33 to 67 s each on 16 vCPUs (AMD EPYC, Intel Xeon)."]}